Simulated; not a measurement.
{"series": "Paramagnetic pairs with Ca on a site of Al in α-Al₂O₃, at the charge 0", "what_changes": "its partner (a small v is a vacancy)", "about": "These values are gathered from the members' own records, and the series may have further members that aren't given here. A pair of members is compared in the methods that have both. The methods disagree on it if two put it in opposite orders, each by more than any stated margin, and it's otherwise too close to tell if one is within that margin. Signs are counted likewise. A percentage is null where the mean size is within the margin. Agreement between methods doesn't show that they're right.", "quantities": [{"quantity": "the principal hyperfine coupling of ²⁷Al, for the shell and along the axis where it's largest in HSE06, in MHz", "methods_and_checks": ["These are calculated by DFT in VASP, in HSE06, a dielectric-dependent PBE0, r²SCAN and PBEsol, all at HSE06's static structure, with no spin–orbit coupling. Even in the hybrids, a small isotropic part can be off by tens of per cent or more for that reason, as each record's tests on radicals show. Each cell has one k-point. For the same spin density a coupling goes as 1/S. Against measured couplings, HSE06's median error in size was 7% for nuclei other than transition-metal guests' own, which passed our check, and 39% for those, which missed it: d³ and d⁵ ions were too small, and the d⁷ and d⁸ ions of Co, Ni and Cu too large."], "members": [{"member": "C_O, S = 1/2", "note": "never the lowest charge", "HSE06": 118.0, "DD-PBE0": 120.0, "r²SCAN": 114.0, "PBEsol": 113.0}, {"member": "Ga_Al, S = 1/2", "HSE06": -15.6, "DD-PBE0": -16.4, "r²SCAN": -13.7, "PBEsol": -13.0}, {"member": "La_Al, S = 1/2", "HSE06": -16.5, "DD-PBE0": -17.7, "r²SCAN": -14.4, "PBEsol": -13.5}, {"member": "Y_Al, S = 1/2", "HSE06": -17.8, "DD-PBE0": -18.7, "r²SCAN": -15.5, "PBEsol": -14.1}, {"member": "v_O, S = 1/2", "HSE06": 279.0, "DD-PBE0": 278.0, "r²SCAN": 286.0, "PBEsol": 286.0}], "agreement": {"margin": 1.0, "all methods": {"on_each_member's_sign": {"agree": 5, "disagree": 0}, "on_each_pair's_order": {"agree": 8, "disagree": 0, "too_close_to_tell": 2}}, "DD-PBE0 against HSE06": {"on_each_member's_sign": {"agree": 5, "disagree": 0}, "on_each_pair's_order": {"agree": 8, "disagree": 0, "too_close_to_tell": 2}, "mean_difference": -0.38, "mean_absolute_difference_as_percent_of_the_mean_size": 1.3, "mean_absolute_difference_in_changes_between_members_as_percent_of_their_mean_size": 0.9}, "r²SCAN against HSE06": {"on_each_member's_sign": {"agree": 5, "disagree": 0}, "on_each_pair's_order": {"agree": 9, "disagree": 0, "too_close_to_tell": 1}, "mean_difference": 1.86, "mean_absolute_difference_as_percent_of_the_mean_size": 3.9, "mean_absolute_difference_in_changes_between_members_as_percent_of_their_mean_size": 3.1}, "PBEsol against HSE06": {"on_each_member's_sign": {"agree": 5, "disagree": 0}, "on_each_pair's_order": {"agree": 8, "disagree": 0, "too_close_to_tell": 2}, "mean_difference": 2.26, "mean_absolute_difference_as_percent_of_the_mean_size": 4.8, "mean_absolute_difference_in_changes_between_members_as_percent_of_their_mean_size": 3.4}}}, {"quantity": "the principal hyperfine coupling of ¹⁷O, for the shell and along the axis where it's largest in HSE06, in MHz", "methods_and_checks": ["These are calculated by DFT in VASP, in HSE06, a dielectric-dependent PBE0, r²SCAN and PBEsol, all at HSE06's static structure, with no spin–orbit coupling. Even in the hybrids, a small isotropic part can be off by tens of per cent or more for that reason, as each record's tests on radicals show. Each cell has one k-point. For the same spin density a coupling goes as 1/S. Against measured couplings, HSE06's median error in size was 7% for nuclei other than transition-metal guests' own, which passed our check, and 39% for those, which missed it: d³ and d⁵ ions were too small, and the d⁷ and d⁸ ions of Co, Ni and Cu too large."], "members": [{"member": "C_O, S = 1/2", "note": "never the lowest charge", "HSE06": -116.0, "DD-PBE0": -117.0, "r²SCAN": -122.0, "PBEsol": -113.0}, {"member": "Ga_Al, S = 1/2", "HSE06": -236.0, "DD-PBE0": -251.0, "r²SCAN": -239.0, "PBEsol": -167.0}, {"member": "La_Al, S = 1/2", "HSE06": -219.0, "DD-PBE0": -233.0, "r²SCAN": -218.0, "PBEsol": -160.0}, {"member": "Y_Al, S = 1/2", "HSE06": -249.0, "DD-PBE0": -269.0, "r²SCAN": -251.0, "PBEsol": -171.0}, {"member": "v_O, S = 1/2", "HSE06": -62.3, "DD-PBE0": -63.2, "r²SCAN": -65.7, "PBEsol": -59.1}], "agreement": {"margin": 1.0, "all methods": {"on_each_member's_sign": {"agree": 5, "disagree": 0}, "on_each_pair's_order": {"agree": 10, "disagree": 0}}, "DD-PBE0 against HSE06": {"on_each_member's_sign": {"agree": 5, "disagree": 0}, "on_each_pair's_order": {"agree": 10, "disagree": 0}, "mean_difference": -10.2, "mean_absolute_difference_as_percent_of_the_mean_size": 5.8, "mean_absolute_difference_in_changes_between_members_as_percent_of_their_mean_size": 10.6}, "r²SCAN against HSE06": {"on_each_member's_sign": {"agree": 5, "disagree": 0}, "on_each_pair's_order": {"agree": 10, "disagree": 0}, "mean_difference": -2.68, "mean_absolute_difference_as_percent_of_the_mean_size": 1.7, "mean_absolute_difference_in_changes_between_members_as_percent_of_their_mean_size": 3.1}, "PBEsol against HSE06": {"on_each_member's_sign": {"agree": 5, "disagree": 0}, "on_each_pair's_order": {"agree": 10, "disagree": 0}, "mean_difference": 42.4, "mean_absolute_difference_as_percent_of_the_mean_size": 24.1, "mean_absolute_difference_in_changes_between_members_as_percent_of_their_mean_size": 43.7}}}]}